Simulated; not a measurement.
{"formula": "Cs3WH8", "space_group": "I-42m", "property": "effective masses", "method": {"name": "r²SCAN without spin–orbit coupling or phonons, as the bare bands' conductivity masses, averaged over each edge's carriers at 300 K", "program": "The DFT code and BoltzTraP2 26.3.1", "known_error": "We have no test on magnets or on bands as narrow as its holes', whose masses depend strongly on the functional, and whose real carriers often hop as small polarons."}, "notes": ["A carrier's mass is the harmonic mean over directions.", "The distance to the next band is the least at one k-point, among the states within 0.1 eV of the edge.", "Spin–orbit coupling on its heavy atoms can change the masses markedly.", "The moments are held in their order, which a real crystal may have lost at 300 K. Another order, even of nearly the same energy, can halve or double a heavy mass.", "Values are capped at 50 mₑ. A heavier mass is only rough, and the interpolation's noise can make it far too light.", "The remaining notes are on the crystal's structure and ground state.", "r²SCAN can choose the wrong magnetic order, or give one to a crystal that really has none."], "caution": "The crystal's structure or ground state is in some doubt; see the notes after the results.", "structure": {"cell": {"a": 6.94, "c": 8.749}, "sites": [["Cs", "2a", 0, 0, 0], ["Cs", "4d", 0, 0.5, 0.25], ["W", "2b", 0, 0, 0.5], ["H", "8i", 0.1005, 0.1005, 0.3331], ["H", "8i", 0.1787, 0.1787, 0.5535]], "relaxed_in": "r²SCAN", "starting_structure": "a guess, made by putting other elements into another crystal's structure, and relaxing or resizing it with learned potentials"}, "values": {"electron_mass_mₑ": 2.1, "electron_masses_by_direction_mₑ": {"in the ab plane": 2.2, "along c": 2.1}, "electron_density_of_states_mass_mₑ": 1.8, "effective_density_of_conduction_states_at_300_K_per_cm3": 5.9e+19, "distance_to_the_next_conduction_band_of_its_spin_eV": 1.13, "hole_mass_mₑ": "over 50", "hole_masses_by_direction_mₑ": {"in the ab plane": "over 50", "along c": "over 50"}, "hole_density_of_states_mass_mₑ": 20, "effective_density_of_valence_states_at_300_K_per_cm3": 2.3e+21, "distance_to_the_next_valence_band_of_its_spin_eV": 2.03}, "ground_state": {"method": "r²SCAN", "program": "dft", "energy_above_hull_meV_per_atom": 0, "magnetic_order": "antiferromagnetic"}, "notes_on_the_results": {"notes": ["Holes: 61 mₑ in the ab plane and 130 along c, with a harmonic mean of 74. Their density-of-states mass, with all bands and valleys, is 20.2 mₑ. At the edge's own wavevector, the next band of its spin lies 2.25 eV lower. Among the states within 0.1 eV of the edge, that vertical distance falls to about 2.03 eV.", "The magnetic cell is twice as large as the crystal's primitive cell. That folds the bands, so the next band can be the same one, brought from another wavevector.", "The remaining notes are on the crystal's structure and ground state.", "Where a spin is spread over several atoms, as here, the gap in r²SCAN was typically about half of HSE06's in our tests."]}, "run_times": {"this_property": ["r²SCAN single point with band energies, 5 runs (24 atoms, 96 k-points, spin-polarised): from 22 s (bands at 16 k-points) to 2.1 min (bands at 320 k-points) on 16 vCPUs (Intel Xeon), summing to 4.5 min.", "BoltzTraP2, band interpolation and Boltzmann transport (24 atoms, 4 bands, 68 irreducible k-points): 2 s on 4 vCPUs (Intel Xeon).", "Together these used 73 vCPU-minutes."]}}